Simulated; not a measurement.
{"series": "Adsorption of HNMe2 on hydroxylated HfO₂", "what_changes": "its form and face", "about": "These values are gathered from the members' own records, and the series may have further members that aren't given here. A pair of members is compared in the methods that have both. The methods disagree on it if two put it in opposite orders, each by more than any stated margin, and it's otherwise too close to tell if one is within that margin. Signs are counted likewise. A percentage is null where the mean size is within the margin. Agreement between methods doesn't show that they're right.", "quantities": [{"quantity": "adsorption energy, in eV", "methods_and_checks": ["Plane-wave PAW DFT, with one adsorbate in a periodic slab's cell. A learned potential proposed the poses, r²SCAN+rVV10 relaxed the best, and the other functionals took its lowest structure, which they relaxed again on metals and left as it was elsewhere, so another form may be lower in them. Each value is for the lowest structure found in which the adsorbate stays whole, counted from the clean slab and the free adsorbate, and is negative for binding. A member that reacted in every start, or in effect in its lowest structure, is missing. Reactions weren't searched for and no barrier was calculated, so a member with no remark on a lower product may be only metastable too. Members can also differ in their cell, as each one's coverage shows, and unlike surfaces in their slab's thickness and in how fully they're ended."], "members": [{"member": "hydroxylated monoclinic HfO₂(-111), with 2.3 terminal OH and 2.3 bridging OH per nm²", "note": "0.8 per nm²; N bonded to the surface's Hf at 2.43 Å, hydrogen-bonded; its class is unchecked against measurements", "r²SCAN+rVV10": -1.53, "rev-vdW-DF2": -1.35, "RPBE-D3": -1.34, "HSE06-D3": -1.54, "ωB97M-V": -1.59}, {"member": "hydroxylated monoclinic HfO₂(001), with 7.6 bridging OH per nm²", "note": "0.9 per nm²; N bonded to the surface's Hf at 2.46 Å; its class is unchecked against measurements", "r²SCAN+rVV10": -1.2, "rev-vdW-DF2": -1.0, "RPBE-D3": -0.93, "HSE06-D3": -1.16, "ωB97M-V": -1.23}, {"member": "amorphous HfO₂ with 6.7 OH per nm²", "note": "0.8 per nm²; N bonded to the surface's Hf at 2.43 Å, reaching below the outermost atoms; its class is unchecked against measurements", "r²SCAN+rVV10": -1.36, "rev-vdW-DF2": -1.18, "RPBE-D3": -1.2, "HSE06-D3": -1.36, "ωB97M-V": -1.42}], "agreement": {"margin": 0.05, "all methods": {"on_each_member's_sign": {"agree": 3, "disagree": 0}, "on_each_pair's_order": {"agree": 3, "disagree": 0}}, "rev-vdW-DF2 against r²SCAN+rVV10": {"on_each_member's_sign": {"agree": 3, "disagree": 0}, "on_each_pair's_order": {"agree": 3, "disagree": 0}, "mean_difference": 0.187, "mean_absolute_difference_as_percent_of_the_mean_size": 13.7, "mean_absolute_difference_in_changes_between_members_as_percent_of_their_mean_size": 6.1}, "RPBE-D3 against r²SCAN+rVV10": {"on_each_member's_sign": {"agree": 3, "disagree": 0}, "on_each_pair's_order": {"agree": 3, "disagree": 0}, "mean_difference": 0.207, "mean_absolute_difference_as_percent_of_the_mean_size": 15.2, "mean_absolute_difference_in_changes_between_members_as_percent_of_their_mean_size": 33.3}, "HSE06-D3 against r²SCAN+rVV10": {"on_each_member's_sign": {"agree": 3, "disagree": 0}, "on_each_pair's_order": {"agree": 3, "disagree": 0}, "mean_difference": 0.01, "mean_absolute_difference_as_percent_of_the_mean_size": 1.2, "mean_absolute_difference_in_changes_between_members_as_percent_of_their_mean_size": 15.2}, "ωB97M-V against r²SCAN+rVV10": {"on_each_member's_sign": {"agree": 3, "disagree": 0}, "on_each_pair's_order": {"agree": 3, "disagree": 0}, "mean_difference": -0.05, "mean_absolute_difference_as_percent_of_the_mean_size": 3.7, "mean_absolute_difference_in_changes_between_members_as_percent_of_their_mean_size": 9.1}}}]}